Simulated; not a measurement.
{"fragment": "NH2", "formula": "H2N", "covered_by": "O*, about 13.2 a nm²", "face": "CoAl(110)", "about": "Part of a network of reactions for the thermal atomic layer deposition of CoAl on itself. The slab was cut from the crystal at rev-vdW-DF2's lattice (a = 2.839 Å), and is 6.2 Å thick, with its lowest 50% of atoms held and Al and Co outermost. It's the face that NiAl and RhAl have lowest in rev-vdW-DF2, and its surface energy is 5% above that of CoAl's own lowest, (210), at the middle of the film's range of chemical potentials. In rev-vdW-DF2's tests of this slab with Cl, CO and an adatom, a finer k-mesh than the energies' moved an energy of adsorption by up to 0.02 eV (0.8%), a wider cell (where the site was the same) by 0.006 eV (0.3%), and more held layers by 0.04 eV (1.9%), where the percentages are of those energies' mean size. The clean slab has no moment in rev-vdW-DF2, but r²SCAN+rVV10 has a magnetic state that is 41 meV an atom lower, which isn't used.", "method": "Plane-wave PAW DFT. rev-vdW-DF2 made the structures and vibrations, from starts that learned potentials proposed, and r²SCAN+rVV10, optB88-vdW and RPBE are single points on those structures. optB88-vdW is close kin to rev-vdW-DF2, so their agreement shows little. RPBE has no dispersion, so it binds large fragments too weakly, to the slab and to each other. A star marks what is adsorbed. Energies are electronic, with no zero-point energy unless they say so. PET-MAD ran with D3 dispersion.", "no_result": "In DFT no start left it on the surface with the layer and the slab whole, and with no bond to a spectator that would count here as another species. That doesn't show that it can't bind.", "run_times": ["a search for a fragment's layers with the learned potential PET-MAD (80 atoms): 2,320 s on 16 vCPUs (AMD EPYC).", "anneals by molecular dynamics, and relaxations with a learned potential, and not DFT (76 atoms): 79 s on one shared H100.", "relaxations with a learned potential, and not DFT, 2 runs (76 to 79 atoms): 3 to 6 s each on one shared H100.", "rev-vdW-DF2 relaxation of a slab, 8 runs (76 to 79 atoms): 44 to 273 s each on 16 vCPUs (AMD EPYC).", "rev-vdW-DF2 single point on a slab, with a search for lower electronic states, 4 runs (76 atoms): 33 to 1,174 s each on 16 vCPUs (AMD EPYC).", "a search for a fragment's poses with the learned potential PET-MAD (67 atoms): 90 s on 16 vCPUs (AMD EPYC).", "a search for a fragment's poses among spectators with the learned potential PET-MAD (79 atoms): 403 s on 16 vCPUs (AMD EPYC).", "r²SCAN+rVV10 single point on a slab, with a search for lower electronic states (76 atoms): 68 s on 16 vCPUs (AMD EPYC).", "optB88-vdW single point on a slab, with a search for lower electronic states (76 atoms): 255 s on 16 vCPUs (AMD EPYC).", "RPBE single point on a slab, with a search for lower electronic states (76 atoms): 166 s on 16 vCPUs (AMD EPYC)."]}